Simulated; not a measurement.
{"formula": "CaPtF5", "space_group": "C2/c", "property": "lattice thermal conductivity", "of": {"temperature_K": 300}, "method": {"name": "harmonic phonons by finite displacements in r²SCAN", "program": "Our DFT code for the forces and phonopy 4.13 for the interpolation, with our own scripts for the force constants and sums", "known_error": "In our tests of r²SCAN, 11 of 136 crystals with a measured structure had an imaginary mode, and in 7 crystals whose lowest mode was at 20i to 73i cm⁻¹, VASP's lay within 9 cm⁻¹ of it."}, "notes": ["Wavevectors q are in the reciprocal axes of the conventional cell.", "The values leave out spin–orbit coupling.", "The remaining notes are on the crystal's structure and ground state.", "With spin–orbit coupling a gap in r²SCAN is usually too narrow, so it needn't be nearer the real one than the gap without.", "The magnetic orders were compared without spin–orbit coupling, which is strong on Pt, and can change which is lowest.", "r²SCAN can choose the wrong magnetic order, or give one to a crystal that really has none."], "caution": "Some of these results are doubtful; see the notes after them.", "values": {"conductivity_W_per_m_K": null}, "structure": {"cell": {"a": 9.304, "b": 6.436, "c": 8.348, "beta": 116.82}, "sites": [["Ca", "4e", 0, 0.4642, 0.25], ["Pt", "4a", 0, 0, 0], ["F", "4e", 0, 0.1101, 0.25], ["F", "8f", 0.0039, 0.3063, 0.971], ["F", "8f", 0.2362, 0.0074, 0.62]], "relaxed_in": "r²SCAN", "starting_structure": "a guess, made by putting other elements into another crystal's structure, and relaxing or resizing it with learned potentials"}, "ground_state": {"method": "r²SCAN", "program": "our DFT code", "energy_above_hull_meV_per_atom": 106, "magnetic_order": "antiferromagnetic"}, "notes_on_the_results": {"notes": ["No conductivity was calculated, since the Boltzmann equation needs every phonon to be real.", "There are imaginary modes at 1 of the 6 wavevectors that were calculated. The lowest calculated mode is 22i cm⁻¹ at q = (1/2, 1/2, 0). It has 100% of its kinetic energy on F. F moves furthest. So the crystal would probably distort at 0 K, unless zero-point motion prevents it. Heat can make such a structure stable, which harmonic phonons can't show.", "The remaining notes are on the crystal's structure and ground state.", "Without a U, the gap in r²SCAN of a compound with moments on an open d shell can be several times too narrow."]}, "run_times": {"this_property": ["Our DFT code, r²SCAN single point, 108 runs (spin-polarised): from 12 s (14 atoms, 120 k-points) to 77 s (28 atoms, 60 k-points) on 16 vCPUs, summing to 73 min.", "Our DFT code, PBEsol+U single point, 4 runs (14 atoms, spin-polarised): from 12 s (30 k-points, light settings) to 19 s (48 k-points) on 4 vCPUs (Intel Xeon), summing to 61 s.", "Our DFT code, PBEsol+U single point (14 atoms, 189 k-points, spin-polarised): 17 s on 16 vCPUs (Intel Xeon).", "Our DFT code, PBEsol+U search for the lowest filling of the orbitals, 2 runs (14 atoms, 15 k-points, spin-polarised, light settings): 7 to 9 s each on 4 vCPUs (Intel Xeon).", "Our DFT code, PBEsol+U relaxation (14 atoms, 48 k-points, spin-polarised, 5 steps): 10 s on 16 vCPUs (Intel Xeon).", "Our DFT code, PBEsol+U single point with band energies, 3 runs (14 atoms, 189 k-points, spin-polarised): from 14 s (bands at 90 k-points) to 63 s (bands at 178 k-points) on 16 vCPUs (Intel Xeon), summing to 96 s.", "Our DFT code, PBEsol+U DFPT permittivity and Born charges with their ground state (14 atoms, 75 k-points, further k-points of its own for the field's response, spin-polarised): 84 s on 16 vCPUs (Intel Xeon).", "phonopy, phonon spectrum and thermal properties from given force constants (14 atoms): 17 s on 4 vCPUs (Intel Xeon).", "phonopy, phonon density of states from given force constants (14 atoms): 9 s on 4 vCPUs (Intel Xeon).", "Together these used 21 vCPU-hours."]}}